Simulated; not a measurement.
{"film": "amorphous In–Ga–Zn oxide (In:Ga:Zn = 2:1:3)", "defect": "an added N₂ molecule", "series": "N₂ molecules in amorphous In–Ga–Zn oxide (In:Ga:Zn = 2:1:3), from site to site", "method": "Plane-wave PAW DFT in our DFT code, at the one k-point (¼, ¼, ¼) and at the film's own fixed lattice. r²SCAN found the structures, with the middle of a smooth cutoff at 330 eV in the searches and then at 540 eV. HSE06, DD-PBE0 and HISS are single points at those structures, at 510 eV. DD-PBE0 has 1/ε∞ = 0.26 of exact exchange, by the film's calculated ε∞, and HISS is a double range-separated hybrid. An even number of electrons was relaxed without spin, and then tested for a lower magnetic state in r²SCAN, but not in the hybrids. \"HSE06, relaxed\" is no single point, but has each structure converged again in HSE06. At each charge DFT relaxed starting structures about the site. Where a first round of those gave a form of the wanted sort, with an even number of electrons, a learned potential proposed more. The lowest form of that sort was taken, which needn't be the lowest in the cell. Where hops were searched, it then settled, step by step, into any lower minimum that it reaches with its charge kept, either over less than 0.2 eV or, if that minimum is no hop away, by a way no higher than its lowest hop. The film wasn't annealed about it. Only whole, neutral N₂ was searched. The first starts lay within about 3.5 Å of the chosen O, and were followed wherever they relaxed to. No dispersion correction was added, which would lower a molecule's energy in the film. Its turning and rattling are treated as harmonic vibrations, which is crude in a wide void. A formation energy counts from the free molecule at rest. The edges are from a 2×2×2 mesh through Γ. Electrons that spread over more than a quarter of the atoms are the band's, and give no value. Atoms' charges and spins, lengths and harmonic wavenumbers are r²SCAN's, the last with all but the defect's own atoms held. A free energy adds the ideal gases, those atoms' modes and an O₂'s spin states, less the chosen O's three modes for each O of the film that those atoms include or replace, and no other change in the film's vibrations or edges. To see whether the glass itself had relaxed, each of r²SCAN's forms was undone and relaxed, which can miss a gain. A form one hop away wasn't, and may include one. It's the end of a hop that was recorded, and others may end lower. In, Ga and Zn count as bonded to O, F or N within 2.65, 2.35 and 2.5 Å, and to Cl within 0.35 more. Two anions are bonded within 2.1 Å, or 2.3 with Cl. A metal's count of O leaves out an added O₂. Its bond to O is broken or made if it passes that length by 0.15 Å on both sides. Coordinates are in Å from the middle of the defect's anions, or from the O that has most of a lone hole, as are a form's distances to the chosen site and to other forms. The film's change leaves out any atom that is added or taken out, with its bonds.", "film's_making": "The film is modelled by 7 cubic, periodic and stoichiometric cells of 162 atoms, with no surface and no hydrogen of their own. A learned potential cooled each from a melt, at 10 K/ps from 1,900 to 700 K, at no pressure. 3 more of this film's cells were dropped for beginning to crystallise. r²SCAN relaxed the cells to zero pressure, though a cube keeps a shear stress of about 1 GPa, and aged them: it put a vacancy (neutral, and +2) or a proton at each O, or a hydride beside each metal atom, relaxed, undid that and relaxed again, and kept any form that was over 0.04 eV lower with no O–O or metal–metal bond. A wider search can still find lower ones. A sputtered or ALD film isn't made so, and its structure may differ.", "known_errors": "At 30 sites of ten such defects in three compositions, r²SCAN's search was repeated with up to twice the starts and other random shakes. Of their 55 forms, 51 kept their energy within 0.05 eV. The other four differed by 0.3 to 0.5 eV (20 to 35% of r²SCAN's mean gap), two each way, so a search can miss a lower form. In cells four times as large, relaxed again in r²SCAN at the lower cutoff and with no new search, 55 formation energies moved by 0.13 eV, and 39 levels by 0.12 (root mean squares; both about 9% of that gap). Those of charged added O, of two holes and of two trapped electrons moved by up to 0.5. At the same structures, 16 r²SCAN levels differed in VASP by 0.04 eV, and 47 formation energies by 0.08 (root mean squares; 3 and 6% of that gap).", "lab_check": "No energy or level of this defect in an amorphous film was compared with a measurement, so those and their trends with composition are unchecked.", "cell": {"atoms": "In24 Ga12 Zn36 O90", "side_Å": 12.63, "film's_density_g/cm³": 6.06}, "site": "cell 4, site 134, an O that was chosen beside its cell's widest void", "cell's_gap_eV": {"r²SCAN": 1.13, "HSE06": 2.23, "DD-PBE0": 3.02, "HISS": 3.15, "HSE06, relaxed": 2.29}, "charges": [{"charge": "0", "starting_structures": "27", "it_is": "an N₂ molecule", "bonds": ["N–N at 1.102 Å"], "its_anions": [{"atom": "N", "its_metals_(and_how_many_O_each_has)": "none", "Bader_charge_e": -0.01}, {"atom": "N", "its_metals_(and_how_many_O_each_has)": "Zn at 2.48 Å (4 O)", "Bader_charge_e": -0.14}], "from_the_chosen_site_Å": 2.91, "film's_change": {"furthest_move": "O by 0.72 Å", "move_over_0.5_Å": "1 O"}, "atoms_within_3.5_Å_xyz": "N 0.13 -0.27 -0.46; N -0.13 0.27 0.46; O 1.60 -2.05 0.41; Zn -2.10 1.49 -0.83; O -2.05 -0.15 -1.86; Zn -2.07 -0.35 1.86; O 0.74 1.50 -2.33; Zn 1.06 -1.63 2.18; O 2.32 1.65 0.64; In 3.00 -0.41 0.01; Zn -2.19 -1.87 -0.98; Zn 0.77 2.92 0.54; Zn -0.52 0.29 -3.05; O -1.04 2.97 -0.05; O -0.69 -1.41 2.82; O -2.91 1.13 0.91", "its_own_atoms'_wavenumbers_cm⁻¹": [2296, 297, 230, 193, 155, 130], "formation_energy_eV": {"r²SCAN": 1.15, "HSE06": 1.61, "DD-PBE0": 1.58, "HISS": 1.46, "HSE06, relaxed": 1.63}, "to_add_for_a_free_energy_eV": {"against": "1 bar of N₂", "100 °C": 0.6}}], "note_on_the_runs": "A run of rough relaxations has up to four, with the time of all and the steps of the longest.", "run_times": ["rough r²SCAN relaxations of a search, in our DFT code, 8 runs (162 to 164 atoms): 74 to 884 s each on 4 vCPUs (AMD EPYC, Intel Xeon).", "relaxations with a learned potential, and not DFT (164 atoms): 6 s on one shared H100.", "r²SCAN relaxation and single point, in our DFT code (164 atoms): 767 s on 8 vCPUs (Intel Xeon).", "single points in HSE06, DD-PBE0, HISS, with the search for lower states, in our DFT code (164 atoms): 44 s on one H100.", "HSE06 relaxation and single point, in our DFT code (164 atoms): 38 s on one H100.", "r²SCAN force constants by finite differences, in our DFT code, 2 runs (162 to 164 atoms): 555 to 652 s each on 8 vCPUs (Intel Xeon).", "the molecule N₂ in each method, with its modes, in our DFT code (2 atoms): 130 s on 8 vCPUs (AMD EPYC).", "rough r²SCAN relaxations of a search, in our DFT code (162 atoms): 7 s on one H200.", "r²SCAN relaxation and single point, in our DFT code (162 atoms): 18 s on one H200.", "single points in HSE06, DD-PBE0, HISS, with the search for lower states, in our DFT code (162 atoms): 35 s on one H200.", "HSE06 relaxation and single point, in our DFT code (162 atoms): 26 s on one H200.", "single points in r²SCAN, HSE06, DD-PBE0, HISS, with the search for lower states, in our DFT code (162 atoms): 97 s on one H200.", "single points in HSE06, with the search for lower states, in our DFT code (162 atoms): 31 s on one H200."]}